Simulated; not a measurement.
{"material": "C2/c SrGa₄O₇(100) on P4₂/mnm MgF₂(101)", "family": "junctions of semiconductors and insulators", "design": {"substrate": "MgF2", "film": "SrGa4O7", "fit": 1}, "method": "One abrupt interface between two stoichiometric slabs in vacuum, at 0 K, with the film strained to the substrate. Indices are on the axes of each space group's standard setting. Each crystal was relaxed beforehand in r²SCAN+rVV10 in VASP. The learned potential PET-MAD ranked its faces and endings, and with D3 chose the arrangement, and but for magnetic metals and some other magnets set the film's thinning and inner displacements and each slab's far face, which DFT holds as they are. r²SCAN+rVV10 in our DFT code (PAW, 480 eV, dipole correction) relaxed up to 6 Å on each side of the interface, and the same atoms of each slab alone, for up to three pairs of endings. The values are those of the pair with the highest work of separation less the cost of its two cuts, which is the potential's less what the bare slabs gain in DFT. Band edges are those of the unstrained bulk crystals in HSE06, plus any spin–orbit shift from r²SCAN in VASP, lined up by the atoms' potentials in each slab's middle, and followed to the interface along any field there.", "check_against_measurements": {"summary": "The valence offsets were compared with published measurements on 103 pairs, whatever face was measured, and the conduction offsets on 40, many of them derived from measured gaps. They were 0.91 and 0.93 eV off (root mean square). Half of the valence offsets were within 0.38 eV, but 19 missed by over 1 eV, and the worst by 3.9 eV. Sorted afterwards, those with a face that is said to be made neutral by a partly filled plane, or with a warning of a field, did no better than predicting no change, and those with a gap of over 6 eV were about 1.2 eV off. The work and the dipole are unchecked. About a fifth of the library was added after this comparison: most of its magnets, ordered alloys and semimetals, every crystal of over 24 atoms, and those with Pr, Nd or a noble gas.", "properties": {"valence offset": {"bar": "missed, with a mean error in a change of 0.92 eV, against a bar of 0.35 and 1.76 for predicting no change", "least_change_taken_as_resolved": "0.95 eV"}, "conduction offset": {"bar": "missed, with a mean error in a change of 0.70 eV, against a bar of 0.35 and 1.42 for predicting no change", "least_change_taken_as_resolved": "0.95 eV"}}}, "warnings": ["Nothing tests how far the two crystals would react in time, or whether this interface could be grown. Other faces, endings or oxygen contents can give very different values."], "substrate": {"formula": "MgF2", "space_group": "P4_2/mnm", "lattice_lengths_A": [4.586, 4.586, 3.027], "face": "(101)", "cells_in_the_ending": 1, "outer_planes_before_relaxing": "F₂, Mg₂ at 0.8 Å, F₂ at 1.5 Å, F₂ at 2.5 Å", "on_the_relaxed_bare_face": "each element's outermost atom lies at a depth of 0.0 Å for F and 0.8 Å for Mg", "hse06_gap_eV": 9.63, "r2scan_rvv10_gap_without_spin_orbit_coupling_eV": 8.14, "spin_orbit_coupling_included": false, "bare_ionisation_energy_eV": 10.64, "bare_electron_affinity_eV": 1.01}, "film": {"formula": "SrGa4O7", "space_group": "C2/c", "lattice_lengths_A": [13.459, 9.214, 5.705], "face": "(100)", "cells_in_the_ending": 1, "outer_planes_before_relaxing": "Ga₂O₄, Ga₂O₂ at 0.8 Å, Ga₂O₂ at 2.7 Å", "on_the_relaxed_bare_face": "each element's outermost atom lies at a depth of 0.0 Å for O, 0.3 Å for Ga and 5.0 Å for Sr", "note": "The lattice lengths are the unstrained crystal's, and the bare levels the strained film's.", "hse06_gap_eV": 4.37, "r2scan_rvv10_gap_without_spin_orbit_coupling_eV": 3.16, "spin_orbit_coupling_included": true, "bare_ionisation_energy_eV": 8.53, "bare_electron_affinity_eV": 4.15}, "fit": "1 cell of SrGa₄O₇(100) on 2 of MgF₂(101), with [001] along [10-1], in 50.4 Å² and 168 atoms; the film is strained by −0.4% and −3.7% in the plane and +1.9% along its normal", "values": {"valence_offset_eV": 2.72, "conduction_offset_eV": -2.54, "work_of_separation_J_per_m2": 1.48, "shortest_distance_across_A": 1.89, "interface_dipole_eV": 0.61, "alignment": "straddling (type I), with the lower conduction edge in SrGa₄O₇ and the higher valence edge in SrGa₄O₇"}, "standard_errors": {}, "definitions": {"valence_offset_eV": "The film's valence edge less the substrate's.", "conduction_offset_eV": "The film's conduction edge less the substrate's.", "work_of_separation_J_per_m2": "The energy to part the interface into two relaxed slabs, with the film still strained.", "shortest_distance_across_A": "The shortest distance between an atom of the substrate and one of the film.", "interface_dipole_eV": "How far joining raises the film's levels against the substrate's, from where a common vacuum level puts them."}, "search": ["the learned potential PET-MAD, with D3's dispersion, relaxed 48 placings of 3 pairs of endings, and has a work of separation of 1.47 J/m² for this one", "MgF₂ ends, before relaxing and in one cell of its face, in F₂, Mg₂ at 0.8 Å, F₂ at 1.5 Å, F₂ at 2.5 Å", "SrGa₄O₇ ends, before relaxing and in one cell of its face, in Ga₂O₄, Ga₂O₂ at 0.8 Å, Ga₂O₂ at 2.7 Å"], "other_endings": ["in the same DFT with SrGa₄O₇ ending in Sr₂O₂, Ga₂O₄ at 1.5 Å, Ga₂O₂ at 2.3 Å, which ranks 0.20 J/m² behind: valence offset +2.86 eV, conduction offset −2.40 eV, dipole −2.71 eV and work of separation 1.27 J/m², with a bare ionisation energy of 5.07 eV for SrGa₄O₇ and O–Mg nearest across (its joined cell's furthest atom, of Sr, moved 0.95 Å)", "in the same DFT with SrGa₄O₇ ending in SrO, Ga₂O₄ at 1.5 Å, Ga₂O₂ at 2.3 Å (the cut goes through a plane of Sr₂O₂, and leaves it partly filled, with SrO), which ranks 0.48 J/m² behind: valence offset +2.85 eV, conduction offset −2.41 eV, dipole −1.46 eV and work of separation 0.81 J/m², with a bare ionisation energy of 6.33 eV for SrGa₄O₇ and O–Mg nearest across (its joined cell's furthest atom, of O, moved 1.20 Å)"], "bonding": "shortest distance across 1.89 Å (Ga–F, the film's atom first); contacts within 1.17 times their covalent radii and 0.7 Å of both atoms' shortest: Ga–F 4.0 per nm² at 1.89 Å, O–Mg 7.9 per nm² at 2.14–2.20 Å", "structure": {"cell_A": [[0.0, 5.495, 0.0], [-9.173, 0.0, 0.0], [0.0, 0.0, 51.84]], "symbols": "F F Mg Mg F F F F Mg Mg F F F F Mg Mg F F F F Mg Mg F F F F Mg Mg F F F F Mg Mg F F F F Mg Mg F F F F Mg Mg F F F F Mg Mg F F F F Mg Mg F F F F Mg Mg F F F F Mg Mg F F F F Mg Mg F F F F Mg Mg F F F F Mg Mg F F F F Mg Mg F F Sr Sr O O O O Ga Ga O O Ga Ga O O O O Ga Ga O O Ga Ga O O Sr Sr O O O O Ga Ga O O Ga Ga O O O O Ga Ga O O Ga Ga O O Sr Sr O O O O Ga Ga O O Ga Ga O O O O Ga Ga O O Ga Ga O O", "substrate_atoms": 96, "positions_from_the_learned_potential_A": [[-3.21, 5.0, 6.64], [-3.68, 2.26, 6.64], [-4.46, 0.72, 7.43], [-2.42, 3.47, 7.43], [-1.4, 1.84, 8.1], [-0.9, 4.58, 8.1], [-3.2, 3.35, 9.22], [-3.68, 0.6, 9.22], [-4.61, 4.5, 9.93], [-2.27, 1.75, 9.93], [-1.4, 0.16, 10.7], [-0.9, 2.9, 10.7], [-3.2, 1.68, 11.71], [-3.68, 4.43, 11.71], [-4.59, 2.84, 12.47], [-2.29, 0.09, 12.47], [-1.39, 4.0, 13.24], [-0.9, 1.25, 13.24], [-3.2, 0.01, 14.23], [-3.68, 2.76, 14.23], [-4.59, 1.17, 15.0], [-2.29, 3.92, 15.0], [-1.39, 2.33, 15.76], [-0.9, 5.08, 15.76], [-3.2, 3.84, 16.76], [-3.68, 1.1, 16.76], [-4.59, 5.0, 17.52], [-2.29, 2.25, 17.52], [-1.39, 0.66, 18.29], [-0.9, 3.41, 18.29], [-3.2, 2.18, 19.28], [-3.68, 4.92, 19.28], [-4.59, 3.33, 20.05], [-2.29, 0.59, 20.05], [-1.43, 4.45, 20.76], [-0.86, 1.7, 20.76], [-3.17, 0.54, 21.86], [-3.76, 3.31, 21.84], [-4.61, 1.69, 22.61], [-2.27, 4.38, 22.55], [-1.52, 2.68, 23.19], [-0.77, 5.43, 23.19], [-3.1, 4.31, 24.39], [-3.83, 1.78, 24.43], [-4.35, 0.02, 25.12], [-2.2, 2.7, 25.12], [-1.71, 0.9, 25.37], [-0.59, 3.65, 25.37], [-7.79, 5.0, 6.64], [-8.26, 2.26, 6.64], [-9.04, 0.72, 7.43], [-7.01, 3.47, 7.43], [-5.99, 1.84, 8.1], [-5.48, 4.58, 8.1], [-7.78, 3.35, 9.22], [-8.27, 0.6, 9.22], [-0.02, 4.5, 9.93], [-6.86, 1.75, 9.93], [-5.98, 0.16, 10.7], [-5.48, 2.9, 10.7], [-7.78, 1.68, 11.71], [-8.27, 4.43, 11.71], [0.0, 2.84, 12.47], [-6.88, 0.09, 12.47], [-5.97, 4.0, 13.24], [-5.49, 1.25, 13.24], [-7.78, 0.01, 14.23], [-8.27, 2.76, 14.23], [0.0, 1.17, 15.0], [-6.88, 3.92, 15.0], [-5.97, 2.33, 15.76], [-5.49, 5.08, 15.76], [-7.78, 3.84, 16.76], [-8.27, 1.1, 16.76], [0.0, 5.0, 17.52], [-6.88, 2.25, 17.52], [-5.97, 0.66, 18.29], [-5.49, 3.41, 18.29], [-7.78, 2.18, 19.28], [-8.27, 4.92, 19.28], [0.0, 3.33, 20.05], [-6.88, 0.59, 20.05], [-5.99, 4.48, 20.82], [-5.48, 1.74, 20.82], [-7.71, 0.56, 21.84], [-8.3, 3.28, 21.86], [-0.02, 1.63, 22.55], [-6.85, 4.44, 22.61], [-6.08, 2.79, 23.4], [-5.39, 0.04, 23.4], [-7.64, 4.53, 24.43], [-8.36, 1.56, 24.39], [-0.09, 5.45, 25.12], [-7.11, 2.77, 25.12], [-5.91, 1.29, 25.94], [-5.56, 4.03, 25.94], [-3.25, 2.24, 44.99], [-8.18, 4.99, 44.99], [-1.15, 0.96, 45.2], [-1.12, 3.7, 45.2], [-5.16, 3.16, 43.87], [-6.28, 0.41, 43.87], [-1.71, 4.99, 43.99], [-0.55, 2.24, 43.99], [-3.44, 0.06, 43.9], [-8.0, 2.8, 43.91], [-4.95, 4.85, 43.19], [-6.49, 2.1, 43.19], [-1.9, 3.1, 42.93], [-0.37, 0.36, 42.93], [-5.11, 4.72, 41.34], [-6.33, 1.98, 41.35], [-1.97, 3.05, 41.09], [-0.3, 0.31, 41.09], [-3.51, 2.38, 40.42], [-7.92, 5.13, 40.42], [-5.15, 3.09, 40.4], [-6.29, 0.35, 40.4], [-1.57, 4.68, 40.38], [-0.69, 1.94, 40.38], [-8.62, 3.42, 38.83], [-2.82, 0.66, 38.84], [-6.03, 3.4, 38.84], [-5.42, 0.69, 38.84], [-0.71, 4.9, 37.3], [-1.59, 2.14, 37.3], [-6.28, 1.04, 37.27], [-5.16, 3.78, 37.28], [-7.94, 1.72, 37.21], [-3.5, 4.45, 37.23], [-0.32, 1.02, 36.57], [-1.96, 3.76, 36.57], [-6.34, 4.9, 36.36], [-5.11, 2.16, 36.35], [-0.53, 0.93, 34.71], [-1.75, 3.67, 34.72], [-6.54, 4.81, 34.5], [-4.9, 2.07, 34.5], [-8.09, 4.12, 33.86], [-3.36, 1.38, 33.84], [-0.58, 4.79, 33.79], [-1.7, 2.05, 33.79], [-6.15, 0.94, 33.77], [-5.27, 3.7, 33.77], [-4.03, 5.18, 32.22], [-7.41, 2.41, 32.24], [-1.44, 5.16, 32.23], [-0.83, 2.44, 32.23], [-5.32, 1.18, 30.79], [-6.13, 3.92, 30.79], [-1.62, 2.6, 30.58], [-0.66, 5.34, 30.58], [-3.24, 3.41, 30.71], [-8.21, 0.66, 30.72], [-4.82, 2.8, 30.19], [-6.64, 0.05, 30.19], [-1.81, 0.98, 29.63], [-0.47, 3.73, 29.63], [-5.13, 2.75, 28.35], [-6.34, 0.01, 28.35], [-1.88, 0.91, 27.66], [-0.41, 3.66, 27.65], [-3.58, 0.29, 27.09], [-7.88, 3.04, 27.09], [-5.06, 1.11, 27.63], [-6.41, 3.86, 27.63], [-1.93, 2.7, 27.29], [-0.36, 5.45, 27.29]], "relaxed_positions_A": [[-3.21, 5.0, 6.64], [-3.68, 2.26, 6.64], [-4.46, 0.72, 7.43], [-2.42, 3.47, 7.43], [-1.4, 1.84, 8.1], [-0.9, 4.58, 8.1], [-3.2, 3.35, 9.22], [-3.68, 0.6, 9.22], [-4.61, 4.5, 9.93], [-2.27, 1.75, 9.93], [-1.4, 0.16, 10.7], [-0.9, 2.9, 10.7], [-3.2, 1.68, 11.71], [-3.68, 4.43, 11.71], [-4.59, 2.84, 12.47], [-2.29, 0.09, 12.47], [-1.39, 4.0, 13.24], [-0.9, 1.25, 13.24], [-3.2, 0.01, 14.23], [-3.68, 2.76, 14.23], [-4.59, 1.17, 15.0], [-2.29, 3.92, 15.0], [-1.39, 2.33, 15.76], [-0.9, 5.08, 15.76], [-3.2, 3.84, 16.76], [-3.68, 1.1, 16.76], [-4.59, 5.0, 17.52], [-2.29, 2.25, 17.52], [-1.39, 0.66, 18.29], [-0.9, 3.41, 18.29], [-3.2, 2.18, 19.28], [-3.68, 4.92, 19.28], [-4.59, 3.33, 20.05], [-2.29, 0.59, 20.05], [-1.43, 4.45, 20.77], [-0.86, 1.7, 20.77], [-3.17, 0.53, 21.86], [-3.76, 3.3, 21.85], [-4.61, 1.69, 22.61], [-2.27, 4.37, 22.56], [-1.52, 2.68, 23.21], [-0.77, 5.43, 23.21], [-3.09, 4.3, 24.4], [-3.83, 1.77, 24.44], [-4.35, 0.02, 25.13], [-2.21, 2.69, 25.13], [-1.71, 0.89, 25.4], [-0.58, 3.64, 25.4], [-7.79, 5.0, 6.64], [-8.26, 2.26, 6.64], [-9.04, 0.72, 7.43], [-7.01, 3.47, 7.43], [-5.99, 1.84, 8.1], [-5.48, 4.58, 8.1], [-7.78, 3.35, 9.22], [-8.27, 0.6, 9.22], [-0.02, 4.5, 9.93], [-6.86, 1.75, 9.93], [-5.98, 0.16, 10.7], [-5.48, 2.9, 10.7], [-7.78, 1.68, 11.71], [-8.27, 4.43, 11.71], [0.0, 2.84, 12.47], [-6.88, 0.09, 12.47], [-5.97, 4.0, 13.24], [-5.49, 1.25, 13.24], [-7.78, 0.01, 14.23], [-8.27, 2.76, 14.23], [0.0, 1.17, 15.0], [-6.88, 3.92, 15.0], [-5.97, 2.33, 15.76], [-5.49, 5.08, 15.76], [-7.78, 3.84, 16.76], [-8.27, 1.1, 16.76], [0.0, 5.0, 17.52], [-6.88, 2.25, 17.52], [-5.97, 0.66, 18.29], [-5.49, 3.41, 18.29], [-7.78, 2.18, 19.28], [-8.27, 4.92, 19.28], [0.0, 3.33, 20.05], [-6.88, 0.59, 20.05], [-5.99, 4.48, 20.83], [-5.48, 1.74, 20.83], [-7.71, 0.55, 21.85], [-8.3, 3.28, 21.86], [-0.02, 1.62, 22.56], [-6.85, 4.44, 22.61], [-6.08, 2.78, 23.41], [-5.38, 0.04, 23.41], [-7.64, 4.52, 24.44], [-8.37, 1.56, 24.4], [-0.09, 5.44, 25.13], [-7.11, 2.77, 25.12], [-5.9, 1.29, 25.94], [-5.56, 4.04, 25.94], [-3.26, 2.25, 44.98], [-8.18, 5.0, 44.98], [-1.15, 0.97, 45.19], [-1.12, 3.72, 45.19], [-5.16, 3.18, 43.86], [-6.28, 0.43, 43.86], [-1.71, 5.0, 43.98], [-0.55, 2.25, 43.98], [-3.44, 0.07, 43.89], [-8.0, 2.82, 43.9], [-4.95, 4.86, 43.18], [-6.49, 2.11, 43.19], [-1.9, 3.12, 42.92], [-0.37, 0.38, 42.92], [-5.11, 4.74, 41.33], [-6.33, 1.99, 41.34], [-1.97, 3.07, 41.08], [-0.3, 0.33, 41.08], [-3.51, 2.4, 40.41], [-7.93, 5.15, 40.41], [-5.15, 3.1, 40.39], [-6.29, 0.36, 40.39], [-1.57, 4.69, 40.37], [-0.69, 1.96, 40.37], [-8.62, 3.43, 38.82], [-2.82, 0.67, 38.83], [-6.03, 3.42, 38.83], [-5.42, 0.7, 38.83], [-0.71, 4.91, 37.29], [-1.59, 2.15, 37.29], [-6.29, 1.05, 37.27], [-5.16, 3.8, 37.27], [-7.94, 1.73, 37.2], [-3.5, 4.47, 37.22], [-0.32, 1.03, 36.56], [-1.96, 3.77, 36.56], [-6.34, 4.91, 36.35], [-5.11, 2.17, 36.34], [-0.53, 0.94, 34.7], [-1.75, 3.69, 34.71], [-6.54, 4.83, 34.49], [-4.9, 2.09, 34.49], [-8.09, 4.13, 33.85], [-3.36, 1.39, 33.83], [-0.58, 4.8, 33.78], [-1.7, 2.06, 33.78], [-6.15, 0.95, 33.76], [-5.27, 3.71, 33.76], [-4.03, 5.19, 32.22], [-7.41, 2.43, 32.23], [-1.45, 5.17, 32.22], [-0.83, 2.46, 32.23], [-5.34, 1.19, 30.78], [-6.12, 3.94, 30.79], [-1.62, 2.59, 30.57], [-0.66, 5.33, 30.57], [-3.23, 3.41, 30.72], [-8.22, 0.66, 30.72], [-4.81, 2.81, 30.18], [-6.64, 0.06, 30.18], [-1.82, 0.97, 29.64], [-0.46, 3.72, 29.63], [-5.12, 2.77, 28.34], [-6.35, 0.02, 28.34], [-1.88, 0.9, 27.66], [-0.41, 3.64, 27.65], [-3.59, 0.28, 27.11], [-7.87, 3.03, 27.11], [-5.06, 1.11, 27.63], [-6.4, 3.86, 27.63], [-1.93, 2.69, 27.31], [-0.36, 5.44, 27.31]], "largest_force_eV_per_A": 0.066}, "run_times": ["structure search with the learned potential PET-MAD and D3 (168 atoms): 451 s on 16 vCPUs (AMD EPYC).", "r²SCAN+rVV10 potentials and edges of a bulk crystal in our DFT code, 2 runs (6 to 24 atoms): 3 to 7 s each on 16 vCPUs (AMD EPYC).", "HSE06 band edges of a bulk crystal in our DFT code (6 atoms): 5 s on 16 vCPUs (Intel Xeon).", "HSE06 band edges of a bulk crystal in our DFT code (24 atoms): 18 s on 60 vCPUs (AMD EPYC).", "r²SCAN+rVV10 relaxation of a slab in our DFT code, 7 runs (72 to 168 atoms): 72 to 302 s each on 16 vCPUs (Intel Xeon).", "r²SCAN+rVV10 single point of a slab in our DFT code, 7 runs (72 to 168 atoms): 31 to 166 s each on 16 vCPUs (Intel Xeon)."]}